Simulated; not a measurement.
{"formula": "SrSnSi3O9", "space_group": "P-6c2", "property": "surface energy and band edges", "of": {"face": "(1 0 -1 1)", "terminations": ["O, with O at 1.20 Å, SiO2 (out of Si2O3) at 1.37 Å, Sn at 2.03 Å, Si at 2.17 Å, O at 2.48 Å, SrO2 (out of SrO3) at 2.79 Å and O at 3.45 Å beneath it as cut", "O (out of SrO3), with SiO (out of Si2O3) at 1.35 Å, O at 1.76 Å, SrO3 at 2.44 Å and Si at 3.03 Å beneath it as cut"]}, "method": {"name": "r²SCAN on a slab", "program": "dft"}, "notes": ["The cut isn't flat, but goes round some atoms.", "The cut breaks 6.6 Sn–O (2.05 Å) and 6.6 Sr–O (2.64 Å) bonds per nm², for the two new faces together.", "The slab's two sides differ, so its energy and stress are their means, and any pair of numbers is in the order of the terminations.", "The slab is bare and stoichiometric. A learned potential (PET-OMat) chose its cut.", "The values leave out spin–orbit coupling.", "The remaining notes are on the crystal's structure and ground state.", "The gap in r²SCAN is typically 20 to 30% too narrow, by our tests."], "caution": "Some of these results are doubtful; see the notes after them.", "values": {"mean_surface_energy_J_per_m2": null, "ionisation_energy_eV": null, "electron_affinity_eV": null}, "structure": {"cell": {"a": 6.614, "c": 9.902}, "sites": [["Sr", "2a", 0, 0, 0], ["Sn", "2c", "1/3", "2/3", 0], ["Si", "6k", 0.4379, 0.0497, 0.25], ["O", "6k", 0.4157, 0.2852, 0.25], ["O", "12l", 0.0873, 0.3969, 0.1135]], "relaxed_in": "r²SCAN", "starting_structure": "a guess, made by putting other elements into another crystal's structure, and relaxing or resizing it with learned potentials", "slab": {"atoms": 140, "thickness_A": 24.8, "surface_cell": {"a": 6.61, "b": 11.91, "gamma": 73.9}}}, "ground_state": {"method": "r²SCAN", "program": "dft", "energy_above_hull_meV_per_atom": 0, "magnetic_order": "none"}, "notes_on_the_results": {"notes": ["As cut, the slab has an electric field inside, from a polar cut or from charge that passes between its sides, and it wasn't relaxed. Another termination of this face needn't have one. Such a field tilts a slab's levels, and makes its energy depend on its thickness. So its figures are unreliable, and none is given as a value."], "on_the_method": {"known_error": "None applies, since it gives no value."}}, "run_times": {"this_property": ["The learned potential PET-OMat, first guess at the structure, which DFT may not use (28 atoms): 7 s on 4 vCPUs (Intel Xeon).", "The learned potential PET-OMat, screening and relaxations of candidate slabs, 6 runs: from 2.2 min (at most 128 atoms, 1 face) to 10 min (at most 128 atoms, 9 faces) on 16 vCPUs (Intel Xeon), summing to 28 min.", "r²SCAN single point, 18 runs: from 27 s (56 atoms, 24 k-points) to 16 min (140 atoms, 45 k-points, cell with vacuum) on 16 vCPUs (Intel Xeon), summing to 76 min.", "r²SCAN single point, 4 runs (28 atoms): from 50 s (60 k-points) to 67 s (99 k-points) on 4 vCPUs (Intel Xeon), summing to 3.7 min.", "r²SCAN relaxation in a fixed cell, 4 runs (cell with vacuum): from 74 s (112 atoms, 6 k-points, 6 steps) to 6.5 min (168 atoms, 6 k-points, 11 steps) on 16 vCPUs (Intel Xeon), summing to 14 min.", "r²SCAN single point with band energies, 2 runs (168 atoms, cell with vacuum): 6.4 min (8 k-points, bands at 14 k-points) and 9.3 min (9 k-points, bands at 12 k-points) on 16 vCPUs (Intel Xeon).", "r²SCAN single point with band energies, 2 runs (28 atoms, bands at 1 k-point): 18 s (18 k-points) and 20 s (48 k-points) on 4 vCPUs (Intel Xeon).", "HSE06 single point with band energies (28 atoms, 18 k-points, bands at 1 k-point): 30 s on 16 vCPUs (AMD EPYC).", "HSE06 single point, 2 runs (112 atoms, 4 k-points, cell with vacuum): 6.5 to 11 min each on 16 vCPUs (Intel Xeon).", "Together these used 41 vCPU-hours.", "These runs were for 6 cuts of its faces together."]}}